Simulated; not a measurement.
{"formula": "YMo6Te8", "space_group": "R-3", "property": "orbital make-up of the electronic states", "method": {"name": "r²SCAN+rVV10, with Löwdin's projections of the states", "program": "our DFT code", "known_error": "In our tests on 61 crystals, our DFT code and VASP agreed within 0.05 eV on a centre and 1 point on a share nine times in ten, but another choice of orbitals often changes a share by 10 to 60% of itself, and typically moves a centre by 0.1 eV, or by 0.3 for an early metal's d and 0.7 for a metal's p."}, "notes": ["Our DFT code projects the states on free atoms' orbitals, made orthogonal by Löwdin's method, and our own script averages over energy, so counts and shares are approximate.", "A shell's centre is the mean energy of the middle 80% of its filled states, over all its element's atoms, and its marks are the means around their 10% and 90% points. Its count includes its share of the bonds, so a formally empty shell has one too.", "Energies are from the Fermi level, and states are counted down to −17 eV. A shell may have gaps between its marks, so its centre is a mean and needn't be a level. Weight in a distant band can pull a mark far out, and the centre too.", "Densities of states are of both spins, and are converged to about 5%, except beside narrow peaks and in dips. Those at the Fermi level are averaged over about 0.1 eV, so beside a steep edge they take in its tail.", "The rest of the states lies in shells that aren't named, such as most elements' outer s, or in no orbital, as between the atoms. Most metals' empty p shells aren't projected on, so their neighbours' counts and shares take in part of that weight.", "The d shell of Y is wide enough to take in part of the neighbours' states, so its weight in the filled states and at the Fermi level can be too high.", "These states are calculated without spin–orbit coupling, which would split Te 5p."], "values": {"filled_shells": {"Y 4d": {"electrons_per_atom": 1.9, "centre_eV": null, "lower_mark_eV": null, "upper_mark_eV": -0.8}, "Mo 4d": {"electrons_per_atom": 5.3, "centre_eV": -2.41, "lower_mark_eV": -5.5, "upper_mark_eV": -0.8}, "Te 5s": {"electrons_per_atom": 1.7, "centre_eV": -11.66, "lower_mark_eV": -12.4, "upper_mark_eV": -8.6}, "Te 5p": {"electrons_per_atom": 4.3, "centre_eV": -3.3, "lower_mark_eV": -5.4, "upper_mark_eV": -1.1}}, "states_at_the_fermi_level_per_eV_per_atom": 0.55, "mean_states_per_eV_per_atom_in_ranges_from_the_fermi_level": {"−1.5 to 0 eV": 0.75, "−0.3 to 0 eV": 0.4, "0 to 0.3 eV": 0.22, "0 to 1.5 eV": 0.4}, "shares_at_the_fermi_level_percent": {"Mo 4d": 56, "Te 5p": 35, "Y 4d": 4, "Te 5s": 1, "the rest": 4}, "states_at_the_fermi_level_per_eV_per_atom_of_its_element": {"Y 4d": 0.32, "Mo 4d": 0.77, "Te 5s": 0.015, "Te 5p": 0.36}}, "structure": {"cell": {"a": 10.045, "c": 12.57}, "sites": [["Y", "3a", 0, 0, 0], ["Mo", "18f", 0.0135, 0.161, 0.4111], ["Te", "6c", 0, 0, 0.2363], ["Te", "18f", 0.0075, 0.6368, 0.749]], "relaxed_in": "r²SCAN+rVV10", "starting_structure": "a guess, made by putting other elements into another crystal's structure, and relaxing or resizing it with learned potentials"}, "ground_state": {"method": "r²SCAN+rVV10", "program": "our DFT code", "energy_above_hull_meV_per_atom": 45, "magnetic_order": "none"}, "notes_on_the_results": {"notes": ["Part of Y 4d lies far down, among the s bands, which pull its lower mark down to −9.7 eV, and can pull its centre too, which comes out at −3.56 eV, so neither is given as a value.", "Within 1.5 eV of the Fermi level the density of states, per eV and atom and averaged over about 0.1 eV, is highest (1.36) at −1.45 eV. Unaveraged, it is under 0.002, as in a gap or a very light band, from about +0.23 to +0.73 eV.", "The remaining notes are on the crystal's structure and ground state.", "The ground state's Fermi level lies about 0.2 eV below a gap of about 0.5 eV, with 1 hole between them for every 15 atoms."]}, "run_times": {"this_property": ["Our DFT code, r²SCAN+rVV10 single point with density of states (15 atoms, 5×5×5 k-mesh, 9×9×9 k-mesh for the density of states): 26 s on 16 vCPUs (AMD EPYC)."]}}